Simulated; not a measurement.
{"material": "Im-3m W(110) on P-4m2 CdZnTe₂(100) [zincblende (110)]", "family": "metals on semiconductors and insulators", "design": {"substrate": "CdZnTe2", "film": "W", "fit": 1}, "method": "One abrupt interface between two stoichiometric slabs in vacuum, at 0 K, with the film strained to the substrate. Indices are on the axes of each space group's standard setting. Each crystal was relaxed beforehand in r²SCAN+rVV10 in VASP. The learned potential PET-MAD ranked its faces and endings, and with D3 chose the arrangement, and but for magnetic metals and some other magnets set the film's thinning and inner displacements and each slab's far face, which DFT holds as they are. r²SCAN+rVV10 in our DFT code (PAW, 480 eV, dipole correction) relaxed up to 6 Å on each side of the interface, and the same atoms of each slab alone, for up to three pairs of endings. The values are those of the pair with the highest work of separation less the cost of its two cuts, which is the potential's less what the bare slabs gain in DFT. Band edges are those of the unstrained bulk crystals in HSE06, plus any spin–orbit shift from r²SCAN in VASP, lined up by the atoms' potentials in each slab's middle, and followed to the interface along any field there.", "check_against_measurements": {"summary": "The barriers were compared with published measurements on 249 pairs, whatever face was measured and with a pair's two barriers related by its measured gap, and were 0.45 eV off for electrons and 0.53 for holes (root mean square), with the largest misses on wide gaps. Their differences between two substrates under one metal beat predicting none, though for electrons only narrowly without the gaps of over 5 eV, but those between two metals on one substrate didn't: they were 0.44 eV off against 0.38, though 70% of those measured at 0.2 eV or more had the right sign. The works were compared with those of 62 pairs, mostly from liquid drops on ceramics or glass and then raised by 28% (the median by which the solid metals' calculated surface energies exceed their liquids' measured surface tensions), and were 0.76 J/m² too high on average, most of all on nitrides, SiC and diamond, and their differences were worse than predicting none (1.04 against 0.54 J/m²). The dipole is unchecked. Where two metals' barriers were calculated to differ by 0.65 eV or more, the measured difference was typically a third of that, so a ranking of metals is the calculation's, and may not hold in real contacts. The 25 electron barriers that were calculated at 0.6 eV or less, with 1.5 eV or more for holes, were 0.5 eV too low on average. About a fifth of the library was added after this comparison: most of its magnets, ordered alloys and semimetals, every crystal of over 24 atoms, and those with Pr, Nd or a noble gas. Eleven electron barriers with those metals, seven of them Cr's, were then 0.77 eV off, or 0.43 without Cr on BN, which was 2.2 eV too low. Three more were stopped unfinished.", "properties": {"electron barrier": {"bar": "missed, with an error in a change of substrate of 0.63 eV, against a bar of 0.40 and 1.31 for predicting no change", "least_change_taken_as_resolved": "0.65 eV"}, "hole barrier": {"bar": "missed, with an error in a change of substrate of 0.80 eV, against a bar of 0.40 and 1.71 for predicting no change", "least_change_taken_as_resolved": "0.8 eV"}}, "failed": {"a barrier's change between two metals on one substrate": "an error of 0.44 eV, against a bar of 0.40 and 0.38 for predicting no change", "work of separation": "an error in a change of 1.04 J/m², against a bar of 0.45 and 0.54 for predicting no change"}}, "warnings": ["Under this face, CdZnTe₂'s ordered cell has planes with unlike shares of Cd and Zn, where a random alloy's are alike. So its bare levels and the values belong to this ordering and ending, and needn't be the alloy's.", "CdZnTe₂ is a small ordered cell, which stands for a crystal whose mixed atoms are usually disordered. Its gap and band edges may differ from a random one's by a few tenths of an eV.", "Nothing tests how far the two crystals would react in time, or whether this interface could be grown. Other faces, endings or oxygen contents can give very different values."], "caution": "Some of these results are doubtful; see the notes after them.", "substrate": {"formula": "CdZnTe2", "space_group": "P-4m2", "lattice_lengths_A": [4.431, 4.431, 6.381], "face": "(100)", "cells_in_the_ending": 1, "outer_planes_before_relaxing": "CdTe, ZnTe at 2.2 Å", "on_the_relaxed_bare_face": "each element's outermost atom lies at a depth of 0.0 Å for Te, 0.7 Å for Cd and 2.3 Å for Zn", "hse06_gap_eV": 1.53, "r2scan_rvv10_gap_without_spin_orbit_coupling_eV": 1.36, "spin_orbit_coupling_included": true, "bare_ionisation_energy_eV": 5.32, "bare_electron_affinity_eV": 3.79}, "film": {"formula": "W", "space_group": "Im-3m", "lattice_lengths_A": [3.159, 3.159, 3.159], "face": "(110)", "cells_in_the_ending": 1, "outer_planes_before_relaxing": "W, W at 2.2 Å", "note": "The lattice lengths are the unstrained crystal's, and the bare levels the strained film's.", "bare_work_function_eV": 5.0}, "fit": "4 cells of W(110) on 1 of CdZnTe₂(100), with [1-10] along [010], in 28.3 Å² and 44 atoms; the film is strained by +1.0% and −0.8% in the plane and +0.1% along its normal", "values": {"electron_barrier_eV": -0.02, "hole_barrier_eV": 1.55, "work_of_separation_J_per_m2": 1.86, "shortest_distance_across_A": 2.78, "interface_dipole_eV": 1.23}, "standard_errors": {"work_of_separation_J_per_m2": 0.02, "electron_barrier_eV": 0.2, "hole_barrier_eV": 0.2, "interface_dipole_eV": 0.22, "shortest_distance_across_A": 0.1}, "definitions": {"electron_barrier_eV": "The substrate's conduction edge less the Fermi level.", "hole_barrier_eV": "The Fermi level less the substrate's valence edge.", "work_of_separation_J_per_m2": "The energy to part the interface into two relaxed slabs, with the film still strained.", "shortest_distance_across_A": "The shortest distance between an atom of the substrate and one of the film.", "interface_dipole_eV": "How far joining raises the film's levels against the substrate's, from where a common vacuum level puts them.", "standard_errors": "Rough allowances for tied endings, a field in a slab, charge in r²SCAN's bands or a semimetal's gap on the k-mesh. They aren't statistical, and leave out the method's own error."}, "search": ["the learned potential PET-MAD, with D3's dispersion, relaxed 32 placings of 2 pairs of endings, and has a work of separation of 1.91 J/m² for this one", "CdZnTe₂ ends, before relaxing and in one cell of its face, in CdTe, ZnTe at 2.2 Å", "CdZnTe₂'s indices are on its ordered cell's axes, and its (100) is the (110) face of its parent zincblende"], "other_endings": ["in the same DFT with CdZnTe₂ ending in ZnTe, CdTe at 2.2 Å, which ranks 0.04 J/m² behind: electron barrier 0.07 eV, hole barrier 1.46 eV, dipole +1.04 eV and work of separation 1.82 J/m², with a bare ionisation energy of 5.42 eV for CdZnTe₂ and W–Zn nearest across (its joined cell's furthest atom, of Zn, moved 0.53 Å; less sure, for charge in r²SCAN's own bands)", "another pair of endings ties with the first, in this ranking or in the potential's alone, so its values could have come first"], "bonding": "shortest distance across 2.78 Å (W–Te, the film's atom first); contacts within 1.17 times their covalent radii and 0.7 Å of both atoms' shortest: W–Te 14.1 per nm² at 2.78–3.36 Å, W–Cd 10.6 per nm² at 2.80–2.95 Å", "structure": {"cell_A": [[4.431, 0.0, 0.0], [0.0, 6.381, 0.0], [0.0, 0.0, 48.0]], "symbols": "Zn Te Cd Te Zn Te Cd Te Zn Te Cd Te Zn Te Cd Te Zn Te Cd Te W W W W W W W W W W W W W W W W W W W W W W W W", "substrate_atoms": 20, "positions_from_the_learned_potential_A": [[2.21, 2.78, 7.92], [4.43, 1.64, 7.13], [0.0, 0.09, 9.48], [2.21, 4.72, 9.65], [2.22, 3.19, 11.8], [0.0, 1.73, 11.8], [0.0, 0.0, 14.02], [2.22, 4.65, 14.02], [2.22, 3.19, 16.23], [0.0, 1.73, 16.23], [0.0, 0.0, 18.45], [2.22, 4.65, 18.45], [2.22, 3.19, 20.66], [0.0, 1.73, 20.66], [4.41, 6.38, 22.83], [2.2, 4.67, 22.88], [2.28, 3.14, 24.99], [0.05, 1.67, 25.11], [3.29, 0.97, 27.52], [2.44, 4.25, 27.59], [0.62, 5.83, 40.87], [0.62, 4.24, 38.72], [0.63, 5.83, 36.49], [0.63, 4.24, 34.25], [0.63, 5.83, 32.01], [0.61, 4.24, 29.76], [2.84, 1.05, 40.87], [2.84, 5.83, 38.72], [2.84, 1.05, 36.49], [2.84, 5.83, 34.25], [2.85, 1.04, 32.05], [2.84, 5.85, 29.85], [0.62, 2.64, 40.87], [0.62, 1.05, 38.72], [0.63, 2.64, 36.49], [0.63, 1.05, 34.26], [0.63, 2.65, 32.01], [0.65, 1.05, 29.87], [2.84, 4.24, 40.87], [2.84, 2.64, 38.72], [2.84, 4.24, 36.49], [2.84, 2.64, 34.25], [2.84, 4.23, 32.02], [2.84, 2.64, 29.83]], "relaxed_positions_A": [[2.21, 2.78, 7.92], [4.43, 1.64, 7.13], [0.0, 0.09, 9.48], [2.21, 4.72, 9.65], [2.22, 3.19, 11.8], [0.0, 1.73, 11.8], [0.0, 0.0, 14.02], [2.22, 4.65, 14.02], [2.22, 3.19, 16.23], [0.0, 1.73, 16.23], [0.0, 0.0, 18.45], [2.22, 4.65, 18.45], [2.22, 3.19, 20.66], [0.0, 1.73, 20.66], [4.4, 6.38, 22.88], [2.2, 4.67, 22.86], [2.32, 3.18, 25.03], [0.08, 1.66, 25.13], [3.26, 0.98, 27.55], [2.5, 4.25, 27.55], [0.62, 5.83, 40.86], [0.62, 4.24, 38.71], [0.62, 5.84, 36.48], [0.62, 4.24, 34.25], [0.62, 5.83, 32.0], [0.61, 4.25, 29.75], [2.83, 1.05, 40.86], [2.83, 5.83, 38.71], [2.83, 1.05, 36.48], [2.83, 5.84, 34.24], [2.84, 1.05, 32.05], [2.83, 5.83, 29.85], [0.62, 2.64, 40.86], [0.62, 1.05, 38.71], [0.62, 2.65, 36.48], [0.62, 1.05, 34.26], [0.62, 2.65, 31.99], [0.64, 1.06, 29.88], [2.83, 4.24, 40.86], [2.83, 2.64, 38.71], [2.83, 4.24, 36.48], [2.83, 2.65, 34.24], [2.83, 4.24, 32.02], [2.83, 2.66, 29.81]], "largest_force_eV_per_A": 0.018}, "notes_on_the_results": {"known_limit": "Against measurements of liquid metals on crystals with a gap, this method's works of separation did worse than predicting no change. They are those of ideal, clean faces, and can be many times the measured ones, above all on diamond, SiC and nitrides. ", "warnings": ["The Fermi level has reached r²SCAN's own conduction band, whose carriers hold it back, so the barriers are less sure. The edges are read just behind the relaxed atoms.", "A negative barrier's size isn't reliable, since the edges were corrected after the charge had settled, and the k-mesh misses the band's extremum. It means that there is little or no barrier, and that the other is about the gap.", "The joined cell has rearranged, moving an atom of Cd in CdZnTe₂ by 1.5 Å, and another search could end elsewhere."]}, "run_times": ["structure search with the learned potential PET-MAD and D3 (44 atoms): 82 s on 16 vCPUs (AMD EPYC).", "r²SCAN+rVV10 potentials and edges of a bulk crystal in our DFT code (4 atoms): 5 s on 16 vCPUs (AMD EPYC).", "HSE06 band edges of a bulk crystal in our DFT code (4 atoms): 8 s on 16 vCPUs (AMD EPYC).", "r²SCAN+rVV10 relaxation of a slab in our DFT code, 5 runs (20 to 44 atoms): 17 to 138 s each on 16 vCPUs (AMD EPYC).", "r²SCAN+rVV10 single point of a slab in our DFT code, 5 runs (20 to 44 atoms): 31 to 107 s each on 16 vCPUs (AMD EPYC, Intel Xeon)."]}